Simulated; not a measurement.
{"formula": "Zr2VB6", "space_group": "P6/mmm", "property": "Bader charges", "method": {"name": "r²SCAN, with Bader's analysis of the density", "program": "our DFT code", "known_error": "In our tests on over 100 crystals, our DFT code's and VASP's mean charges of an element differed by 0.01 e in the median, and by about 0.3 e at most, in perchlorates, where our DFT code's match a calculation with all the electrons."}, "notes": ["A Bader charge is not an oxidation state: in a salt it's usually smaller, and in an alloy it also counts how the atoms share the space.", "Our own script averages the atoms' charges, and gives any maximum of the density on a bond between two like atoms of a non-metal or metalloid to those atoms.", "Electrons between the atoms, as in an electride, count as an atom's unless the density has a maximum there.", "The remaining notes are on the crystal's structure and ground state.", "r²SCAN can give a metal moments that are too large, or that the real one lacks, and can choose the wrong order."], "structure": {"cell": {"a": 5.369, "c": 3.457}, "sites": [["Zr", "2c", "1/3", "2/3", 0], ["V", "1a", 0, 0, 0], ["B", "6k", 0.3262, 0, 0.5]], "relaxed_in": "r²SCAN", "starting_structure": "a guess, made by putting other elements into a known structure and scaling its cell"}, "values": {"mean_charges_e": {"Zr": 1.65, "V": 1.26, "B": -0.76}, "mean_basin_volumes_Å3": {"Zr": 11.4, "V": 9.5, "B": 9.0}}, "ground_state": {"method": "r²SCAN", "program": "our DFT code", "energy_above_hull_meV_per_atom": 71, "magnetic_order": "antiferromagnetic"}, "run_times": {"this_property": ["Our DFT code, r²SCAN single point with Bader charges (36 atoms, 504 k-points, spin-polarised): 88 s on 16 vCPUs (AMD EPYC)."]}}